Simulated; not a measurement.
{"formula": "Rb2Al2P2O", "space_group": "C2/m", "property": "effective masses", "method": {"name": "r²SCAN without spin–orbit coupling or phonons, as the bare bands' conductivity masses, averaged over each edge's carriers at 300 K", "program": "The DFT code and BoltzTraP2 26.3.1", "known_error": "In our tests against HSE06 with spin–orbit coupling, r²SCAN's mean masses were 8% off for the electrons of 12 semiconductors and 13% off for the holes of nine, which were mostly too light."}, "notes": ["A carrier's mass is the harmonic mean over directions.", "The distance to the next band is the least at one k-point, among the states within 0.1 eV of the edge.", "Coordinates of k are in the reciprocal axes of the conventional cell.", "The remaining notes are on the crystal's structure and ground state.", "The gap in r²SCAN is typically 20 to 30% too narrow, by our tests."], "values": {"electron_mass_mₑ": 0.41, "electron_masses_by_direction_mₑ": {"along b": 0.18, "normal to the ab plane": 0.82, "along a": 1.7}, "electron_density_of_states_mass_mₑ": 0.62, "effective_density_of_conduction_states_at_300_K_per_cm3": 1.2e+19, "conduction_bottom_at": "zone-boundary point k = (1, 0, 0)", "distance_to_the_next_conduction_band_eV": 0.66, "hole_mass_mₑ": 0.81, "hole_masses_by_direction_mₑ": {"along b": 0.29, "at 19° from the normal to the ab plane": 7.0, "at 19° from a": 22}, "hole_density_of_states_mass_mₑ": 5.1, "effective_density_of_valence_states_at_300_K_per_cm3": 2.9e+20, "valence_top_at": "Γ", "distance_to_the_next_valence_band_eV": 0.08}, "structure": {"cell": {"a": 11.508, "b": 3.919, "c": 8.082, "beta": 119.69}, "sites": [["Rb", "4i", 0.4348, 0, 0.6564], ["Al", "4i", 0.1678, 0, 0.0506], ["P", "4i", 0.2072, 0, 0.7822], ["O", "2a", 0, 0, 0]], "relaxed_in": "r²SCAN", "starting_structure": "a guess, made by putting other elements into another crystal's structure, and relaxing or resizing it with learned potentials"}, "ground_state": {"method": "r²SCAN", "program": "dft", "energy_above_hull_meV_per_atom": 4, "magnetic_order": "none"}, "run_times": {"this_property": ["r²SCAN single point with band energies, 2 runs (7 atoms, 60 k-points): 5 s (bands at 1 k-point) and 11 s (bands at 104 k-points) on 4 vCPUs (Intel Xeon).", "r²SCAN single point with band energies, 4 runs (7 atoms, 60 k-points): from 3 s (bands at 258 k-points) to 13 s (bands at 320 k-points) on 16 vCPUs, summing to 30 s.", "BoltzTraP2, band interpolation and Boltzmann transport (7 atoms, 3 bands, 612 irreducible k-points): 8 s on 4 vCPUs (AMD EPYC).", "Together these used 9.6 vCPU-minutes."]}}